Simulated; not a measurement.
{"material": "Fd-3m ZnCr₂O₄(100) on Pm-3m ScF₃(100)", "family": "junctions of semiconductors and insulators", "design": {"substrate": "ScF3", "film": "ZnCr2O4", "fit": 1}, "method": "One abrupt interface between two stoichiometric slabs in vacuum, at 0 K, with the film strained to the substrate. Indices are on the axes of each space group's standard setting. Each crystal was relaxed beforehand in r²SCAN+rVV10 in VASP. The learned potential PET-MAD ranked its faces and endings, and with D3 chose the arrangement, and but for magnetic metals and some other magnets set the film's thinning and inner displacements and each slab's far face, which DFT holds as they are. r²SCAN+rVV10 in our DFT code (PAW, 480 eV, dipole correction) relaxed up to 6 Å on each side of the interface, and the same atoms of each slab alone, for up to three pairs of endings. The values are those of the pair with the highest work of separation less the cost of its two cuts, which is the potential's less what the bare slabs gain in DFT. Band edges are those of the unstrained bulk crystals in HSE06, plus any spin–orbit shift from r²SCAN in VASP, lined up by the atoms' potentials in each slab's middle, and followed to the interface along any field there.", "check_against_measurements": {"summary": "The valence offsets were compared with published measurements on 103 pairs, whatever face was measured, and the conduction offsets on 40, many of them derived from measured gaps. They were 0.91 and 0.93 eV off (root mean square). Half of the valence offsets were within 0.38 eV, but 19 missed by over 1 eV, and the worst by 3.9 eV. Sorted afterwards, those with a face that is said to be made neutral by a partly filled plane, or with a warning of a field, did no better than predicting no change, and those with a gap of over 6 eV were about 1.2 eV off. The work and the dipole are unchecked. About a fifth of the library was added after this comparison: most of its magnets, ordered alloys and semimetals, every crystal of over 24 atoms, and those with Pr, Nd or a noble gas.", "properties": {"valence offset": {"bar": "missed, with a mean error in a change of 0.92 eV, against a bar of 0.35 and 1.76 for predicting no change", "least_change_taken_as_resolved": "0.95 eV"}, "conduction offset": {"bar": "missed, with a mean error in a change of 0.70 eV, against a bar of 0.35 and 1.42 for predicting no change", "least_change_taken_as_resolved": "0.95 eV"}}}, "warnings": ["HSE06 can miss a magnet's gap by over 1 eV. It makes those of iron(III)'s and chromium(III)'s oxides too wide, and those of manganese(II)'s compounds too narrow.", "Nothing tests how far the two crystals would react in time, or whether this interface could be grown. Other faces, endings or oxygen contents can give very different values."], "caution": "Some of these results are doubtful; see the notes after them.", "substrate": {"formula": "ScF3", "space_group": "Pm-3m", "lattice_lengths_A": [4.032, 4.032, 4.032], "face": "(100)", "cells_in_the_ending": 2, "outer_planes_before_relaxing": "F, Sc₂F₄ at 2.0 Å", "on_the_relaxed_bare_face": "each element's outermost atom lies at a depth of 0.0 Å for F and 1.8 Å for Sc", "hse06_gap_eV": 8.79, "r2scan_rvv10_gap_without_spin_orbit_coupling_eV": 6.98, "spin_orbit_coupling_included": false, "bare_ionisation_energy_eV": 11.95, "bare_electron_affinity_eV": 3.16}, "film": {"formula": "ZnCr2O4", "space_group": "Fd-3m", "lattice_lengths_A": [8.343, 8.343, 8.243], "face": "(100)", "cells_in_the_ending": 1, "outer_planes_before_relaxing": "CrO₂, Zn at 1.1 Å, Cr₂O₄ at 2.2 Å (the cut goes through a plane of Cr₂O₄, and leaves it partly filled, with CrO₂)", "on_the_relaxed_bare_face": "each element's outermost atom lies at a depth of 0.0 Å for O, 0.5 Å for Cr and 1.4 Å for Zn", "space_group_note": "The group is that without the spins. The cell was relaxed in a magnetic order of lower symmetry.", "note": "The lattice lengths are the unstrained crystal's, and the bare levels the strained film's.", "hse06_gap_eV": 4.26, "r2scan_rvv10_gap_without_spin_orbit_coupling_eV": 2.34, "spin_orbit_coupling_included": false, "bare_ionisation_energy_eV": 7.71, "bare_electron_affinity_eV": 3.46}, "fit": "1 cell of ZnCr₂O₄(100) on 2 of ScF₃(100), with [01-1] along [011], in 32.5 Å² and 103 atoms; the film is strained by −2.2% and −3.4% in the plane and +3.4% along its normal", "values": {"valence_offset_eV": 3.39, "conduction_offset_eV": -1.15, "work_of_separation_J_per_m2": 2.01, "shortest_distance_across_A": 1.83, "interface_dipole_eV": -0.84, "alignment": "straddling (type I), with the lower conduction edge in ZnCr₂O₄ and the higher valence edge in ZnCr₂O₄"}, "standard_errors": {}, "definitions": {"valence_offset_eV": "The film's valence edge less the substrate's.", "conduction_offset_eV": "The film's conduction edge less the substrate's.", "work_of_separation_J_per_m2": "The energy to part the interface into two relaxed slabs, with the film still strained.", "shortest_distance_across_A": "The shortest distance between an atom of the substrate and one of the film.", "interface_dipole_eV": "How far joining raises the film's levels against the substrate's, from where a common vacuum level puts them."}, "search": ["the learned potential PET-MAD, with D3's dispersion, relaxed 32 placings of 2 pairs of endings, and has a work of separation of 2.14 J/m² for this one", "ScF₃(100) is made neutral by a partly filled outer plane, and ends, before relaxing and in 2 cells of its face, in F, Sc₂F₄ at 2.0 Å", "ZnCr₂O₄ ends, before relaxing and in one cell of its face, in CrO₂, Zn at 1.1 Å, Cr₂O₄ at 2.2 Å (the cut goes through a plane of Cr₂O₄, and leaves it partly filled, with CrO₂)", "the potential has no spin, and was given Ga in place of Cr"], "other_endings": ["in the same DFT with ZnCr₂O₄ ending in another arrangement of the same planes, which ranks 0.09 J/m² behind: valence offset +3.59 eV, conduction offset −0.95 eV, dipole −0.29 eV and work of separation 1.92 J/m², with a bare ionisation energy of 8.06 eV for ZnCr₂O₄ and Cr–F nearest across (its joined cell's furthest atom, of F, moved 2.24 Å; less sure, for states deep in a bare slab's gap, a rearranged joined cell, a rearranged bare slab and the start of a reaction or of mixing)"], "bonding": "shortest distance across 1.83 Å (Cr–F, the film's atom first); contacts within 1.17 times their covalent radii and 0.7 Å of both atoms' shortest: Cr–F 6.2 per nm² at 1.83–2.03 Å, Zn–F 3.1 per nm² at 1.97 Å, O–Sc 6.2 per nm² at 1.99–2.05 Å", "magnetism": ["bulk ZnCr₂O₄ is antiferromagnetic, with 2.8 µB on Cr, which came lowest from 2 collinear starts in VASP's r²SCAN before it was relaxed, by 16 meV for each magnetic atom; longer and non-collinear orders weren't tried, and the real crystal's may differ", "in our DFT code's spheres, which differ from VASP's, its magnetic atoms nearest the interface have 2.2 µB on Cr, against 2.0 µB on Cr at the bare face; inside the slab they have 2.3 to 2.4 µB on Cr", "ZnCr₂O₄'s cells are counted as magnetic ones, and its slab's moments needn't cancel", "ZnCr₂O₄'s edges leave out spin–orbit coupling", "with spins started as in the bulk, the joined cell has 0.0 µB, and its parts 0.0"], "moments_of_the_structures_atoms_bohr_magnetons": [-0.0, 0.0, 0.0, -0.0, 0.0, 0.0, -0.0, 0.0, -0.0, 0.0, -0.0, 0.0, 0.0, -0.0, -0.0, -0.0, -0.0, -0.0, -0.0, -0.0, -0.0, 0.0, -0.0, -0.0, -0.0, -0.0, 0.0, 0.0, -0.0, 0.0, 0.0, -0.0, -0.0, 0.0, -0.0, 0.0, -0.0, -0.01, 0.0, -0.03, -0.09, 2.07, -0.08, 0.0, 0.01, 0.01, 2.26, -2.28, 0.01, 0.01, 0.0, 0.01, 0.01, 2.32, -2.32, 0.0, 0.01, 0.0, -0.01, 0.01, 2.35, -2.35, -0.01, 0.01, 0.0, -0.0, 0.0, 2.36, -2.36, -0.0, 0.0, 0.0, -0.01, 0.01, 2.35, -2.34, -0.01, 0.01, -0.0, -0.0, 0.0, 2.35, -2.35, -0.01, 0.01, -0.0, -0.01, 0.01, 2.35, -2.36, -0.0, -0.0, -0.0, -0.02, 0.0, 2.33, -2.26, -0.02, -0.0, -0.0, -0.03, -2.23, -0.02], "structure": {"cell_A": [[4.032, 4.032, 0.0], [-4.032, 4.032, 0.0], [0.0, 0.0, 53.76]], "symbols": "F Sc F F Sc F F F F Sc F F Sc F F F F Sc F F Sc F F F F Sc F F Sc F F F F Sc F F Sc F F F O Cr O Zn O O Cr Cr O O Zn O O Cr Cr O O Zn O O Cr Cr O O Zn O O Cr Cr O O Zn O O Cr Cr O O Zn O O Cr Cr O O Zn O O Cr Cr O O Zn O O Cr Cr O O Zn O Cr O", "substrate_atoms": 40, "positions_from_the_learned_potential_A": [[0.01, 0.03, 6.84], [-0.0, 8.06, 8.67], [1.97, 4.04, 8.75], [-0.02, 6.0, 8.75], [-0.0, 4.03, 8.97], [-1.97, 4.02, 8.77], [0.01, 2.06, 8.77], [4.03, 4.03, 10.86], [0.0, 4.04, 10.89], [0.0, 0.0, 12.89], [2.02, 4.03, 12.89], [-0.0, 6.05, 12.89], [0.0, 4.03, 12.89], [-2.02, 4.03, 12.89], [0.0, 2.02, 12.89], [0.0, 0.0, 14.9], [0.0, 4.03, 14.9], [0.0, 0.0, 16.92], [2.02, 4.03, 16.92], [-0.0, 6.05, 16.92], [0.0, 4.03, 16.92], [-2.02, 4.03, 16.92], [0.0, 2.02, 16.92], [0.0, 0.0, 18.93], [0.0, 4.03, 18.93], [0.0, 0.0, 20.95], [2.02, 4.03, 20.95], [-0.0, 6.05, 20.95], [0.0, 4.03, 20.95], [-2.02, 4.03, 20.95], [0.0, 2.02, 20.95], [-4.0, 4.0, 22.99], [-0.04, 4.08, 22.93], [4.02, 4.03, 25.04], [2.04, 3.88, 25.0], [0.27, 6.06, 24.99], [0.06, 4.02, 24.93], [-2.0, 4.38, 25.03], [-0.2, 2.01, 24.83], [2.19, 2.33, 27.23], [2.4, 3.92, 46.92], [-0.01, 0.22, 46.45], [-2.32, 4.51, 46.5], [1.47, 3.34, 45.42], [-2.03, 2.18, 44.55], [-3.95, 3.97, 44.5], [0.18, 6.12, 44.17], [-1.89, 4.09, 44.69], [-1.79, 6.02, 44.24], [0.06, 4.16, 44.38], [-1.0, 1.09, 43.32], [-1.85, 4.1, 42.41], [0.03, 5.96, 42.29], [0.04, 4.0, 42.23], [-1.95, 6.02, 42.25], [2.0, 3.95, 42.12], [0.14, 2.07, 42.1], [-2.9, 3.07, 41.15], [2.04, 2.09, 40.22], [0.12, 3.93, 40.22], [0.07, 2.0, 40.08], [2.08, 4.02, 40.08], [-1.9, 1.92, 39.95], [0.02, 0.07, 39.95], [-0.94, 5.03, 39.01], [2.15, 4.07, 38.06], [-0.01, 1.95, 38.06], [-3.97, 4.02, 37.93], [-1.95, 2.0, 37.93], [-2.02, 3.97, 37.79], [0.14, 6.09, 37.79], [1.07, 3.01, 36.85], [-2.0, 2.09, 35.91], [-3.92, 3.93, 35.91], [0.07, 6.03, 35.77], [-1.95, 4.02, 35.77], [-1.9, 5.95, 35.64], [0.02, 4.1, 35.64], [-0.94, 0.99, 34.7], [-1.88, 4.07, 33.75], [-0.01, 5.98, 33.75], [0.07, 4.02, 33.62], [-1.95, 6.03, 33.62], [2.01, 3.97, 33.48], [0.14, 2.06, 33.48], [-3.01, 3.07, 32.55], [2.01, 2.07, 31.6], [0.15, 3.94, 31.58], [0.08, 1.97, 31.45], [2.1, 4.02, 31.47], [-1.88, 1.96, 31.41], [-0.03, 0.07, 31.3], [-0.89, 5.1, 30.39], [2.09, 4.17, 29.4], [-0.11, 1.94, 29.4], [3.97, 4.01, 29.0], [-2.05, 2.11, 29.52], [-2.03, 4.02, 29.16], [0.16, 6.18, 29.19], [0.79, 3.27, 28.31], [-3.69, 4.2, 27.09], [-1.89, 4.54, 27.32], [-0.26, 3.93, 26.9]], "relaxed_positions_A": [[0.01, 0.03, 6.84], [-0.0, 8.06, 8.67], [1.97, 4.04, 8.75], [-0.02, 6.0, 8.75], [-0.0, 4.03, 8.97], [-1.97, 4.02, 8.77], [0.01, 2.06, 8.77], [4.03, 4.03, 10.86], [0.0, 4.04, 10.89], [0.0, 0.0, 12.89], [2.02, 4.03, 12.89], [0.0, 6.05, 12.89], [0.0, 4.03, 12.89], [-2.02, 4.03, 12.89], [0.0, 2.02, 12.89], [0.0, 0.0, 14.9], [0.0, 4.03, 14.9], [0.0, 0.0, 16.92], [2.02, 4.03, 16.92], [0.0, 6.05, 16.92], [0.0, 4.03, 16.92], [-2.02, 4.03, 16.92], [0.0, 2.02, 16.92], [0.0, 0.0, 18.93], [0.0, 4.03, 18.93], [0.0, 0.0, 20.95], [2.02, 4.03, 20.95], [0.0, 6.05, 20.95], [0.0, 4.03, 20.95], [-2.02, 4.03, 20.95], [0.0, 2.02, 20.95], [-3.97, 3.99, 23.0], [-0.1, 4.09, 22.94], [3.96, 4.03, 25.08], [2.01, 3.79, 24.91], [0.28, 6.05, 25.03], [0.06, 4.01, 24.93], [-2.03, 4.39, 25.15], [-0.27, 2.01, 24.8], [2.13, 2.25, 27.17], [2.4, 3.94, 46.81], [-0.0, 0.24, 46.34], [-2.31, 4.53, 46.39], [1.48, 3.37, 45.31], [-2.02, 2.2, 44.44], [-3.94, 4.0, 44.39], [0.19, 6.14, 44.06], [-1.88, 4.11, 44.58], [-1.78, 6.04, 44.13], [0.06, 4.18, 44.27], [-0.99, 1.11, 43.21], [-1.84, 4.13, 42.3], [0.03, 5.98, 42.18], [0.05, 4.02, 42.12], [-1.94, 6.04, 42.13], [2.01, 3.97, 42.01], [0.14, 2.09, 41.99], [-2.89, 3.09, 41.04], [2.04, 2.11, 40.11], [0.12, 3.96, 40.11], [0.08, 2.02, 39.97], [2.09, 4.04, 39.97], [-1.89, 1.94, 39.84], [0.03, 0.09, 39.84], [-0.93, 5.05, 38.9], [2.16, 4.09, 37.95], [0.0, 1.97, 37.95], [-3.96, 4.04, 37.82], [-1.94, 2.02, 37.82], [-2.01, 3.99, 37.68], [0.15, 6.11, 37.68], [1.08, 3.03, 36.74], [-1.99, 2.11, 35.8], [-3.91, 3.96, 35.8], [0.08, 6.06, 35.66], [-1.94, 4.04, 35.66], [-1.89, 5.97, 35.52], [0.03, 4.12, 35.52], [-0.93, 1.02, 34.59], [-1.87, 4.09, 33.64], [0.0, 6.0, 33.64], [0.08, 4.04, 33.5], [-1.94, 6.06, 33.51], [2.02, 3.99, 33.37], [0.15, 2.08, 33.37], [-2.99, 3.08, 32.44], [2.04, 2.09, 31.52], [0.12, 3.98, 31.52], [0.08, 2.02, 31.36], [2.09, 4.05, 31.38], [-1.88, 1.99, 31.26], [0.01, 0.07, 31.17], [-0.89, 5.12, 30.29], [2.12, 4.18, 29.4], [-0.01, 1.99, 29.4], [4.07, 4.05, 29.09], [-2.0, 2.09, 29.37], [-2.0, 4.03, 29.06], [0.19, 6.16, 29.11], [0.87, 3.29, 28.28], [-3.85, 4.22, 27.11], [-1.95, 4.45, 27.18], [-0.22, 3.86, 26.89]], "largest_force_eV_per_A": 0.064}, "notes_on_the_results": {"warnings": ["ScF₃'s bare levels, and so the dipole, are those of its partly filled plane, and may be far from a real surface's. So may the line-up, where the crystals hardly bond.", "Alone, the slab of ZnCr₂O₄ has states deep in its gap, as a face that isn't fully reconstructed does. Its bare levels, the dipole and the work may therefore be far from a real surface's, and so may the line-up where the crystals hardly bond.", "The joined cell has rearranged, moving an atom of F in ScF₃ by 2.8 Å, and another search could end elsewhere.", "The crystals have begun to react or mix, and the values include that. These atoms have lost at least half of their shortest bonds to their own crystal, and are bonded to the other: 1 F of ScF₃ (from Sc to Cr).", "Alone, the slab of ScF₃ has rearranged, moving an atom of F by 2.8 Å. Its bare levels are that slab's, and the work is measured against it."]}, "run_times": ["structure search with the learned potential PET-MAD and D3 (103 atoms): 333 s on 16 vCPUs (AMD EPYC).", "r²SCAN+rVV10 potentials and edges of a bulk crystal in our DFT code, 2 runs (4 to 14 atoms): 6 to 23 s each on 16 vCPUs (AMD EPYC).", "HSE06 band edges of a bulk crystal in our DFT code, 2 runs (4 to 14 atoms): 5 to 87 s each on 16 vCPUs (AMD EPYC).", "r²SCAN+rVV10 relaxation of a slab in our DFT code, 5 runs (40 to 103 atoms): 80 to 2,229 s each on 16 vCPUs (Intel Xeon).", "r²SCAN+rVV10 single point of a slab in our DFT code, 5 runs (40 to 103 atoms): 45 to 420 s each on 16 vCPUs (Intel Xeon)."]}